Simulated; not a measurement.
{"formula": "Sc8Te", "space_group": "P-62m", "property": "orbital make-up of the electronic states", "method": {"name": "r²SCAN, with Löwdin's projections of the states", "program": "our DFT code", "known_error": "In our tests on 61 crystals, our DFT code and VASP agreed within 0.05 eV on a centre and 1 point on a share nine times in ten, but another choice of orbitals often changes a share by 10 to 60% of itself, and typically moves a centre by 0.1 eV, or by 0.3 for an early metal's d and 0.7 for a metal's p."}, "notes": ["Our DFT code projects the states on free atoms' orbitals, made orthogonal by Löwdin's method, and our own script averages over energy, so counts and shares are approximate.", "A shell's centre is the mean energy of the middle 80% of its filled states, over all its element's atoms, and its marks are the means around their 10% and 90% points. Its count includes its share of the bonds, so a formally empty shell has one too.", "Energies are from the Fermi level, and states are counted down to −17 eV. A shell may have gaps between its marks, so its centre is a mean and needn't be a level. Weight in a distant band can pull a mark far out, and the centre too.", "Densities of states are of both spins, and are converged to about 5%, except beside narrow peaks and in dips. Those at the Fermi level are averaged over about 0.1 eV, so beside a steep edge they take in its tail.", "The rest of the states lies in shells that aren't named, such as most elements' outer s, or in no orbital, as between the atoms. Most metals' empty p shells aren't projected on, so their neighbours' counts and shares take in part of that weight.", "The d shell of Sc is wide enough to take in part of the neighbours' states, so its weight in the filled states and at the Fermi level can be too high.", "These states are calculated without spin–orbit coupling, which would split Te 5p."], "values": {"filled_shells": {"Sc 3d": {"electrons_per_atom": 1.9, "centre_eV": -0.91, "lower_mark_eV": -2.7, "upper_mark_eV": -0.2}, "Te 5s": {"electrons_per_atom": 1.7, "centre_eV": -12.71, "lower_mark_eV": -13.2, "upper_mark_eV": -10.3}, "Te 5p": {"electrons_per_atom": 4.6, "centre_eV": -4.49, "lower_mark_eV": -5.7, "upper_mark_eV": -2.0}}, "states_at_the_fermi_level_per_eV_per_atom": 0.97, "mean_states_per_eV_per_atom_in_ranges_from_the_fermi_level": {"−1.5 to 0 eV": 1.14, "−0.3 to 0 eV": 0.9, "0 to 0.3 eV": 1.13, "0 to 1.5 eV": 1.41}, "shares_at_the_fermi_level_percent": {"Sc 3d": 89, "Te 5p": 1, "the rest": 10}, "states_at_the_fermi_level_per_eV_per_atom_of_its_element": {"Sc 3d": 0.97, "Te 5s": 0.007, "Te 5p": 0.06}}, "structure": {"cell": {"a": 8.477, "c": 3.535}, "sites": [["Sc", "2c", "1/3", "2/3", 0], ["Sc", "3f", 0.2801, 0, 0], ["Sc", "3g", 0.6141, 0, 0.5], ["Te", "1b", 0, 0, 0.5]], "relaxed_in": "r²SCAN", "starting_structure": "a guess, made by putting other elements into another crystal's structure, and relaxing or resizing it with learned potentials"}, "ground_state": {"method": "r²SCAN", "program": "our DFT code", "energy_above_hull_meV_per_atom": 12, "magnetic_order": "none"}, "notes_on_the_results": {"notes": ["Within 1.5 eV of the Fermi level the density of states, per eV and atom and averaged over about 0.1 eV, is highest (2.63) at +1.35 eV. Within 1.5 eV of the Fermi level it is lowest (0.73) at the lower end of that range."]}, "run_times": {"this_property": ["Our DFT code, r²SCAN single point with density of states (9 atoms, 250 k-points, 1,539-point k-mesh for the density of states): 22 s on 16 vCPUs (AMD EPYC)."]}}